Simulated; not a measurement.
{"property": "nucleation of a metal on a surface: a small cluster, flat against heaped", "metal": "In", "atoms": 2, "substrate": "bare α-Al₂O₃(0001)", "series": ["In clusters on bare α-Al₂O₃(0001), by the number of atoms", "Clusters of 2 atoms on bare α-Al₂O₃(0001), by the metal", "Clusters of 2 In atoms, by the substrate"], "slab": "The slab was cut from the bulk crystal, with 4 Al–O₃–Al layers, of which the lowest is held. Its back is bare and relaxed. Its cell has 140 atoms.", "method": "Plane-wave PAW DFT, with a dipole correction, a 2×2 k-mesh and 0.03 eV of Gaussian smearing, from which the energies are extrapolated to none. r²SCAN+rVV10 (cutoff 570 eV) chose the structures. PBEsol (510 eV) and rev-vdW-DF2 (510 eV) relaxed those again wherever they give a value, with no wider search. All are on r²SCAN+rVV10's lattice. HSE06+D3(BJ) (510 eV) gives single points on r²SCAN+rVV10's structures. In the DFT code each final energy had a search for lower electronic states with collinear spins, which doesn't try every magnetic order. There is no spin–orbit, zero-point or thermal term, and no vibrations were calculated. The free atom is in each method's lowest state, which needn't be the real atom's.", "search": "The learned potentials PET-MAD-S v1.6.0 and PET-OMat-S v1.0.0 (with D3) and a third one relaxed 350 random, grown and altered starts, and any that split or came within 4.3 Å of its periodic image was dropped. r²SCAN+rVV10 at 450 eV on a 1×1 k-mesh shifted off Γ began to relax 10 of their low structures, and went on with 6, of which 1 had the full settings. A potential also chose some of the relaxations' steps, but every structure here ends on DFT's own forces (at most 0.06 eV/Å, or 0.08 in the other relaxed methods).", "definitions": "A cluster is heaped if an atom sits on top of others, or stands over 1.2 Å above one and clearly further from the slab, so an upright one counts. Any other is called flat, and can be tilted, puckered or even three-dimensional. Either may be a saddle. One under which a bond of the slab has parted counts apart, as reacted. Reactions, alloying and defects weren't searched for. But for their difference, the energies are of the lower of flat and heaped, and a positive binding is a gain.", "known_errors": "This method missed our own marks against measurements. In r²SCAN+rVV10, dimers' binding on metals had a median error of 47% (0.09 eV; always guessing the measured median gives 34%), too strong in 6 of 14, with the right sign in 10 of 11 changes over 0.1 eV. Lone atoms' binding, nearly all on metals, had a median error of 26% (0.53 eV; always guessing the measured median gives 15%), too strong in 21 of 26, with the right sign in 48 of 62 changes over 0.1 eV. Whether the flat cluster of six is the lower gave the observed wetting in 50 of 59 pairs, and wrongly said 'wets' in 9 and 'does not wet' in 0, while guessing that metals alone are wetted gets 50. No nitride, silica or passivated face was among these. A search of twice the effort from another seed, on 25 random pairs of this sort, ended over 0.1 eV lower for 8 of 129 structures and as much higher for 1 (by at most 1.2 eV, or 11% of that one's binding against free atoms). It found 6 forms that the first hadn't, and missed 3. With a denser mesh (and a metal one layer thicker) or a wider sheet, the binding per atom of 12 clusters of four against free atoms moved by at most 0.09 eV (2%). Heaped less flat moved by at most 0.11 eV (10% of its mean size), but for one case whose new search missed the lowest heap, by 2.0 eV.", "energies_eV": {"binding per atom, against lone adatoms": {"r²SCAN+rVV10": 0.29, "PBEsol": 0.42, "rev-vdW-DF2": 0.35, "HSE06+D3(BJ)": 0.36}, "binding of the last atom, against a lone adatom": {"r²SCAN+rVV10": 0.58, "PBEsol": 0.83, "rev-vdW-DF2": 0.71, "HSE06+D3(BJ)": 0.73}, "binding per atom, against free atoms": {"r²SCAN+rVV10": 2.08, "PBEsol": 2.04, "rev-vdW-DF2": 1.94, "HSE06+D3(BJ)": 2.11}}, "agreement_on_the_sign": {"binding per atom, against lone adatoms": "all 4 methods agree"}, "forms_not_found": {"heaped": "Of the heaped structures that r²SCAN+rVV10 followed, 2 became flat."}, "structures_in_r²SCAN+rVV10": {"surface_cell_ang": [[12.58, 0.0], [-6.29, 10.89]], "flat": {"shape": "a line", "raised_atoms": 0, "distances_between_neighbours_ang": [3.76], "each_atom's_nearest_in_the_slab_ang": ["O 2.41", "O 2.39, O 2.43, O 2.54"], "heights_over_the_clean_slab's_highest_atom_but_H_ang": [2.09, 1.8], "largest_move_of_a_slab_atom_but_H_ang": 0.59, "bader_charge_e": 0.71, "atoms'_Hirshfeld_moments_muB": [0.0, 0.0], "moment_of_the_cell_muB": 0.0, "highest_filled_and_lowest_empty_level_on_the_mesh_from_the_vacuum_eV": [-4.3, -2.48], "binding_within_the_cluster_lifted_off_and_frozen_eV": 1.05, "binding_of_that_frozen_cluster_to_the_slab_eV": 3.1, "distance_to_its_periodic_image_ang": 8.9, "atoms_from_its_middle_ang": ["In 0.58 -1.78 0.15", "In -0.58 1.78 -0.15"], "nearest_slab_atoms_ang": ["O -0.95 3.11 -2.10", "O -0.06 -1.52 -2.16", "O 0.70 1.12 -2.10", "O -1.83 0.66 -2.05", "Al -1.60 -0.99 -1.44", "Al 2.83 -2.46 -1.49", "O 1.60 -3.50 -2.15", "Al -0.70 1.60 -3.29", "O 2.61 -0.87 -2.15"]}}, "states_in_HSE06+D3(BJ)": {"flat": {"moment_of_the_cell_muB": 0.0, "highest_filled_and_lowest_empty_level_on_the_mesh_from_the_vacuum_eV": [-4.43, -2.2]}, "clean slab": {"band_edges_from_the_vacuum_on_a_3x3_mesh_through_Gamma_eV": [-7.36, -1.19]}}, "lone_adatom": {"binding_against_the_free_atom_eV": {"r²SCAN+rVV10": 1.79, "PBEsol": 1.63, "rev-vdW-DF2": 1.59, "HSE06+D3(BJ)": 1.74}, "in_r²SCAN+rVV10": {"each_atom's_nearest_in_the_slab_ang": ["O 2.40, O 2.55, O 2.74"], "heights_over_the_clean_slab's_highest_atom_but_H_ang": [1.92], "largest_move_of_a_slab_atom_but_H_ang": 0.55, "bader_charge_e": 0.52, "atoms'_Hirshfeld_moments_muB": [0.3], "moment_of_the_cell_muB": 1.0, "highest_filled_and_lowest_empty_level_on_the_mesh_from_the_vacuum_eV": [-3.93, -2.19]}}, "free_atom's_unpaired_electrons": {"r²SCAN+rVV10": 1.0, "PBEsol": 1.0, "rev-vdW-DF2": 1.0, "HSE06+D3(BJ)": 1.0}, "clean_slab_in_r²SCAN+rVV10": {"band_edges_from_the_vacuum_on_a_3x3_mesh_through_Gamma_eV": [-6.64, -1.28]}, "run_times": ["relaxations with a learned potential, and not DFT, 5 runs (141 to 142 atoms): 2 to 18 s each on one shared H100.", "search for a cluster's structures on the learned potential PET-MAD-S v1.6.0, 2 runs (141 to 142 atoms): 792 to 847 s each on 8 vCPUs (AMD EPYC, Intel Xeon).", "search for a cluster's structures on the learned potential PET-OMat-S v1.0.0, 2 runs (141 to 142 atoms): 414 to 726 s each on 8 vCPUs (Intel Xeon).", "r²SCAN+rVV10 points of a first look at a cluster, in the DFT code, 4 runs (141 to 142 atoms): 153 to 504 s each on 8 vCPUs (Intel Xeon).", "r²SCAN+rVV10 points of a first look at a cluster (first steps chosen on PET-MAD-S v1.6.0, corrected to them), in the DFT code, 8 runs (141 to 142 atoms): 143 to 948 s each on 8 vCPUs (AMD EPYC, Intel Xeon).", "r²SCAN+rVV10 points of a first look at a cluster (first steps chosen on PET-OMat-S v1.0.0, corrected to them), in the DFT code, 5 runs (141 to 142 atoms): 102 to 284 s each on 8 vCPUs (AMD EPYC, AMD EPYC 9755, Intel Xeon).", "r²SCAN+rVV10 points that relax a cluster (first steps chosen on PET-OMat-S v1.0.0, corrected to them), in the DFT code, 4 runs (141 to 142 atoms): 210 to 2,541 s each on 8 vCPUs (AMD EPYC 9755, Intel Xeon).", "r²SCAN+rVV10 points that relax a cluster, in the DFT code, 2 runs (141 to 142 atoms): 81 to 104 s each on 8 vCPUs (AMD EPYC 9755).", "r²SCAN+rVV10 points that relax a cluster (first steps chosen on PET-MAD-S v1.6.0, corrected to them), in the DFT code, 4 runs (141 to 142 atoms): 156 to 1,690 s each on 8 vCPUs (AMD EPYC, AMD EPYC 9755).", "r²SCAN+rVV10 points that relax a cluster, with the search for lower states (first steps chosen on PET-OMat-S v1.0.0, corrected to them), in the DFT code, 2 runs (141 to 142 atoms): 738 to 976 s each on 16 vCPUs (AMD EPYC 9755, Intel Xeon).", "PBEsol points that relax a cluster, with the search for lower states (first steps chosen on PET-OMat-S v1.0.0, corrected to them), in the DFT code, 2 runs (141 to 142 atoms): 147 to 236 s each on 16 vCPUs (AMD EPYC).", "rev-vdW-DF2 points that relax a cluster, with the search for lower states (first steps chosen on PET-OMat-S v1.0.0, corrected to them), in the DFT code, 2 runs (141 to 142 atoms): 182 to 315 s each on 16 vCPUs (AMD EPYC).", "HSE06+D3(BJ) single point of a cluster on its slab, with the search for lower states, in the DFT code, 2 runs (141 to 142 atoms): 1,141 to 1,315 s each on 32 vCPUs (Intel Xeon).", "r²SCAN+rVV10 single points of a cluster lifted off its slab, with the search for lower states, in the DFT code (2 atoms): 308 s on 8 vCPUs (AMD EPYC 9755).", "r²SCAN+rVV10 relaxation of a clean slab (140 atoms): 141 s on 16 vCPUs (AMD EPYC).", "test of whether clusters break a slab's bonds, on the learned potential PET-MAD-S v1.6.0 (144 atoms): 212 s on 4 vCPUs (Intel Xeon).", "test of whether clusters break a slab's bonds, on the learned potential PET-OMat-S v1.0.0 (144 atoms): 155 s on 4 vCPUs (Intel Xeon).", "drawing of a cluster's random starts, 14 runs (141 to 146 atoms): 1 to 3 s each on 4 vCPUs (AMD EPYC, Intel Xeon).", "r²SCAN+rVV10 points that relax a cluster, with the search for lower states, in the DFT code (141 atoms): 450 s on 16 vCPUs (AMD EPYC).", "PBEsol relaxation of a clean slab, 2 runs (140 atoms): 16 to 102 s each on 16 vCPUs (AMD EPYC).", "rev-vdW-DF2 relaxation of a clean slab, 2 runs (140 atoms): 31 to 101 s each on 16 vCPUs (AMD EPYC).", "r²SCAN+rVV10 single point of a clean slab, with the search for lower states, in the DFT code (140 atoms): 116 s on 16 vCPUs (AMD EPYC).", "r²SCAN+rVV10 states of a free atom in the DFT code (1 atoms): 224 s on 8 vCPUs (AMD EPYC).", "r²SCAN+rVV10 single point of a clean slab, for its band edges, in the DFT code (140 atoms): 9 s on one H200.", "PBEsol single point of a clean slab, with the search for lower states, in the DFT code (140 atoms): 68 s on 16 vCPUs (AMD EPYC).", "PBEsol states of a free atom in the DFT code (1 atoms): 118 s on 8 vCPUs (AMD EPYC).", "rev-vdW-DF2 single point of a clean slab, with the search for lower states, in the DFT code (140 atoms): 81 s on 16 vCPUs (AMD EPYC).", "rev-vdW-DF2 states of a free atom in the DFT code (1 atoms): 142 s on 8 vCPUs (AMD EPYC).", "HSE06+D3(BJ) single point of a clean slab, with the search for lower states, in the DFT code (140 atoms): 42 s on one H200.", "HSE06+D3(BJ) states of a free atom in the DFT code (1 atoms): 234 s on 8 vCPUs (AMD EPYC).", "HSE06+D3(BJ) single point of a clean slab, for its band edges, in the DFT code (140 atoms): 13 s on one H200."]}